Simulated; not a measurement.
{"formula": "Pd2ZrSi", "space_group": "Cmcm", "property": "plasma frequency and Fermi velocity", "method": {"name": "r²SCAN", "program": "The DFT code and BoltzTraP2 26.3.1", "known_error": "In our tests on 28 metals, its plasma frequencies missed the measured ones by 13% in the median and were mostly too high, most of all in the magnets Fe and FeSn, at 1.7 and 2.6 times the measured."}, "notes": ["BoltzTraP2 interpolated the bands from 672 irreducible k-points. The sums over the Fermi surface are at 300 K, without spin–orbit coupling. The plasma frequency is Drude's, unscreened. All electrons are taken to have one mean free path λ, which isn't calculated. Correlations that make electrons heavier are left out."], "values": {"plasma_frequency_eV": 3.7, "rms_fermi_velocity_1e5_m_per_s": 3.75, "resistivity_times_mean_free_path_1e-16_ohm_m2": 14.7, "lowest_plasma_frequency_eV": 3.06, "highest_plasma_frequency_eV": 4.07, "resistivity_times_mean_free_path_along_best_axis_1e-16_ohm_m2": 13.0, "resistivity_times_mean_free_path_along_worst_axis_1e-16_ohm_m2": 18.4}, "structure": {"cell": {"a": 3.832, "b": 9.651, "c": 6.938}, "sites": [["Pd", "8f", 0, 0.1405, 0.0514], ["Zr", "4c", 0, 0.4407, 0.25], ["Si", "4c", 0, 0.7257, 0.25]], "relaxed_in": "r²SCAN", "starting_structure": "a guess, made by putting other elements into a known structure and scaling its cell"}, "ground_state": {"method": "r²SCAN", "program": "dft", "energy_above_hull_meV_per_atom": 63, "magnetic_order": "none"}, "notes_on_the_results": {"notes": ["The plasma frequency is 4.07 eV along a, 3.88 along c and 3.06 along b, with a root mean square of 3.70. On their own k-mesh, these sums have 0.60 states per eV and atom at the Fermi level.", "The resistivity times λ is 13.0 × 10⁻¹⁶ Ω m² along a, 13.6 along c and 18.4 along b, with a harmonic mean of 14.7."]}, "run_times": {"this_property": ["r²SCAN single point with band energies (8 atoms, 320 k-points, bands at 102 k-points): 15 s on 4 vCPUs (AMD EPYC).", "r²SCAN single point with band energies, 4 runs (8 atoms, 320 k-points): from 10 s (bands at 320 k-points) to 14 s (bands at 672 k-points) on 16 vCPUs (AMD EPYC), summing to 45 s.", "BoltzTraP2, band interpolation and Boltzmann transport, 3 runs (8 atoms): from 3 s (4 bands, 102 irreducible k-points) to 5 s (5 bands, 672 irreducible k-points) on 4 vCPUs (AMD EPYC), summing to 12 s.", "Together these used 14 vCPU-minutes."]}}